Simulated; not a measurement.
{"title": "Zr dissolved in tetragonal Mo₂N", "series": ["Guests in tetragonal Mo₂N, on the Mo site", "Zr in conducting nitrides, on a metal's site"], "method": "Plane-wave PAW DFT in our DFT code, in a neutral periodic cell of the ideal crystal, of fixed size, at 0 K, with no zero-point energy or spin–orbit coupling. The learned potential PET-OMat-S 1.0 proposed starting structures, and gives none of the values. r²SCAN relaxed them with quicker settings: a 2×2×2 k-mesh, a smearing of 0.2 eV, coarser grids, larger cores for a host's late metals, and plane waves that fade out around 390 eV. r²SCAN's energies are single points at those structures, on a 6×6×6 mesh (interpolated from a coarser one) with that cutoff at 510 eV and a search for lower electronic and magnetic states, and are extrapolated from a smearing of 0.1 eV to none. PBEsol, RPBE and optB86b-vdW gave single points on the coarse mesh, with spin only where r²SCAN has moments and with those structures stretched to each one's own lattice, and take r²SCAN's correction for the mesh.", "definitions": "A solution energy is that of putting one guest atom in the crystal, and is positive where that costs energy. The guest comes from hexagonal close-packed Zr. A removed host atom joins its own pure element (body-centred cubic Mo; N₂ gas), so energies for different sites aren't for one equilibrium. A relaxation volume is by how much the defect would swell the crystal at a fixed shape (which the bulk modulus also assumes), from the cell's pressure. The strain energy is roughly what that swelling would take off the solution energy, and hasn't been taken off.", "known_errors": "These solution energies haven't been checked against measurements. In tests, a final mesh 1.6 times as dense moved 9 solution energies by 0.03 eV on average (0.9% of their size, and 0.06 eV at most). Cells of twice the size moved 15 solution energies by 0.05 eV on average (1.4% of their size, and 0.19 eV at most). VASP in our DFT code's place moved 9 solution energies by 0.01 eV on average (0.3% of their size, and 0.03 eV at most).", "doubts": ["Some of these results are doubtful; see the notes after them."], "host": {"name": "tetragonal Mo₂N", "structure": "β-Mo₂N type, which is rock salt with ordered vacancies on half the nitrogen sites", "space_group": "I4_1/amd (141)", "r²SCAN lattice constants, Å": [4.254, 4.254, 7.929], "r²SCAN bulk modulus, GPa": 318, "supercell": "96 sites, at least 11.63 Å from their images", "formation energy, eV per atom": {"r²SCAN": -0.32, "PBEsol": -0.41, "RPBE": -0.14, "optB86b-vdW": -0.39}, "r²SCAN mean Bader charges, e": {"Mo": 0.79, "N": -1.57}}, "sites": {"on the Mo site": {"solution energy, eV": {"against pure Mo": {"r²SCAN": -2.11, "PBEsol": -1.88, "RPBE": -1.92, "optB86b-vdW": -1.97}}, "agreement": "r²SCAN, PBEsol, RPBE and optB86b-vdW put it from -2.11 to -1.88 eV, a spread of 11% of r²SCAN's value.", "in r²SCAN": {"guest's nearest atoms' distances, Å": {"N": [2.16, 2.17, 2.17]}, "guest's Bader charge, e": 1.61, "guest's Bader volume, Å³": 12.4, "guest's moment, μB": 0.0, "relaxation volume, Å³": 4.8, "those distances in the perfect crystal, Å": {"N": [2.09, 2.13, 2.13]}, "guest's distance from the site, Å": 0.01, "largest move of a host atom, Å": 0.2, "strain energy of the fixed cell, eV": 0.02, "atoms around the guest (x y z from it, Å)": "N 0.00 0.00 2.16; N 0.00 -2.17 0.04; N 0.00 2.17 0.04; Mo 2.15 0.00 2.04; Mo -2.15 0.00 2.04; Mo -2.27 0.00 -1.91; Mo 2.28 0.00 -1.90; Mo 0.00 2.18 -2.06; Mo 0.00 -2.18 -2.07; Mo 0.00 -2.15 2.14; Mo 0.00 2.15 2.15; Mo -2.14 2.19 0.27; Mo -2.14 -2.19 0.27; Mo 2.14 -2.19 0.28; Mo 2.14 2.19 0.27"}}}, "notes_on_the_results": {"doubts": ["With the quicker settings the perfect supercell distorts by itself, and gains 0.18 eV. Its defects may distort it differently, so their energies are uncertain by about that much.", "In r²SCAN this ideal crystal would gain by forming vacancies at any chemical potentials, so a real one probably differs from it, and nothing is given for an equilibrium.", "In r²SCAN the guest and a vacancy on the Mo sites still repel by 0.37 eV when 4.98 Å apart. If that comes from the cell's size, that site's solution, binding and activation energies are off by up to as much."]}, "run_times": ["r²SCAN relaxation of the perfect supercell, in our DFT code (96 atoms): 57 s on 16 vCPUs (AMD EPYC).", "r²SCAN single points at the full cutoff, on the fine mesh with a search for lower electronic states, and on the coarse mesh, in our DFT code (96 atoms): 766 s on 16 vCPUs (AMD EPYC).", "single points in PBEsol, RPBE, optB86b-vdW, in our DFT code (96 atoms): 130 s on 8 vCPUs (AMD EPYC).", "relaxations of a reference crystal or molecule in each functional, in our DFT code, 8 runs (1 to 6 atoms): 6 to 93 s each on 8 vCPUs (AMD EPYC).", "a search for single sites' forms with the learned potential PET-OMat-S 1.0, which only proposes structures (96 atoms): 48 s on 4 vCPUs (Intel Xeon).", "r²SCAN relaxations of one site, in our DFT code (96 atoms): 121 s on 8 vCPUs (AMD EPYC 9755).", "r²SCAN single points at the full cutoff, on the fine mesh with a search for lower electronic states, and on the coarse mesh, in our DFT code (96 atoms): 37 s on one H100.", "single points in PBEsol, RPBE, optB86b-vdW, in our DFT code (96 atoms): 13 s on one H100."]}